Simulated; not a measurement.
{"property": "nucleation of a metal on a surface: a small cluster, flat against heaped", "metal": "In", "atoms": 4, "substrate": "monolayer 1T-PtSe₂", "series": ["In clusters on monolayer 1T-PtSe₂, by the number of atoms", "Clusters of 4 atoms on monolayer 1T-PtSe₂, by the metal", "Clusters of 4 In atoms, by the substrate"], "slab": "It's one free-standing layer. Its cell has 48 atoms.", "method": "Plane-wave PAW DFT in our DFT code, with a dipole correction, a 2×2 k-mesh and 0.03 eV of Gaussian smearing, from which the energies are extrapolated to none. r²SCAN+rVV10 (cutoff 570 eV) chose the structures. PBEsol (420 eV) and rev-vdW-DF2 (420 eV) relaxed those again wherever they give a value, with no wider search. Each of these has its own lattice constant. HSE06+D3(BJ) (420 eV) gives single points on r²SCAN+rVV10's structures. r²SCAN+rVV10 in VASP (600 eV) gives single points on r²SCAN+rVV10's structures, for which two starts of the spins were tried. In our DFT code each final energy had a search for lower electronic states with collinear spins, which doesn't try every magnetic order. There is no spin–orbit, zero-point or thermal term, and no vibrations were calculated. The free atom is in each method's lowest state, which needn't be the real atom's.", "search": "The learned potentials PET-MAD-S v1.6.0 and PET-OMat-S v1.0.0 (with D3) and a third one relaxed 450 random, grown and altered starts, and any that split or came within 4.3 Å of its periodic image was dropped. r²SCAN+rVV10 at 450 eV on a 1×1 k-mesh shifted off Γ began to relax 18 of their low structures, and went on with 8, of which 3 had the full settings. A potential also chose some of the relaxations' steps, but every structure here ends on DFT's own forces (at most 0.06 eV/Å, or 0.08 in the other relaxed methods).", "definitions": "A cluster is heaped if an atom sits on top of others, or stands over 1.2 Å above one and clearly further from the slab, so an upright one counts. Any other is called flat, and can be tilted, puckered or even three-dimensional. Either may be a saddle. One under which a bond of the slab has parted counts apart, as reacted. Reactions, alloying and defects weren't searched for. But for their difference, the energies are of the lower of flat and heaped, and a positive binding is a gain.", "known_errors": "This method missed our own marks against measurements. In r²SCAN+rVV10, dimers' binding on metals had a median error of 47% (0.09 eV; always guessing the measured median gives 34%), too strong in 6 of 14, with the right sign in 10 of 11 changes over 0.1 eV. Lone atoms' binding, nearly all on metals, had a median error of 26% (0.53 eV; always guessing the measured median gives 15%), too strong in 21 of 26, with the right sign in 48 of 62 changes over 0.1 eV. Whether the flat cluster of six is the lower gave the observed wetting in 50 of 59 pairs, and wrongly said 'wets' in 9 and 'does not wet' in 0, while guessing that metals alone are wetted gets 50. No nitride, silica or passivated face was among these. A search of twice the effort from another seed, on 25 random pairs of this sort, ended over 0.1 eV lower for 8 of 129 structures and as much higher for 1 (by at most 1.2 eV, or 11% of that one's binding against free atoms). It found 6 forms that the first hadn't, and missed 3. With a denser mesh (and a metal one layer thicker) or a wider sheet, the binding per atom of 12 clusters of four against free atoms moved by at most 0.09 eV (2%). Heaped less flat moved by at most 0.11 eV (10% of its mean size), but for one case whose new search missed the lowest heap, by 2.0 eV.", "doubts": ["Some of these results are doubtful; see the notes after them."], "energies_eV": {"heaped less flat, for the whole cluster (positive if flat is lower)": {"r²SCAN+rVV10": 0.6, "PBEsol": 0.55, "rev-vdW-DF2": 0.58, "HSE06+D3(BJ)": 0.71, "r²SCAN+rVV10 in VASP": 0.6}, "binding per atom, against lone adatoms": {"r²SCAN+rVV10": 0.16, "PBEsol": 0.16, "rev-vdW-DF2": 0.07, "HSE06+D3(BJ)": 0.22}, "binding of the last atom, against a lone adatom": {"r²SCAN+rVV10": 0.41, "PBEsol": 0.32, "rev-vdW-DF2": 0.2}, "binding per atom, against free atoms": {"r²SCAN+rVV10": 1.98, "PBEsol": 2.05, "rev-vdW-DF2": 1.89, "HSE06+D3(BJ)": 2.05, "r²SCAN+rVV10 in VASP": 1.98}, "binding against two clusters, of 2 and 2 atoms": {"r²SCAN+rVV10": 0.61, "PBEsol": 0.58, "rev-vdW-DF2": 0.36, "HSE06+D3(BJ)": 0.78}}, "agreement_on_the_sign": {"heaped less flat, for the whole cluster (positive if flat is lower)": "all 4 methods agree", "binding per atom, against lone adatoms": "all 4 methods agree"}, "structures_in_r²SCAN+rVV10": {"surface_cell_ang": [[14.74, 0.0], [7.37, 12.76]], "flat": {"shape": "planar", "raised_atoms": 0, "distances_between_neighbours_ang": [3.05, 3.05, 3.05], "each_atom's_nearest_in_the_slab_ang": ["Se 2.90, Se 2.90", "Se 2.90, Se 2.90", "Se 2.90, Se 2.91", "Se 2.78"], "heights_over_the_clean_slab's_highest_atom_but_H_ang": [2.23, 2.24, 2.24, 2.85], "largest_move_of_a_slab_atom_but_H_ang": 0.07, "bader_charge_e": 1.37, "atoms'_Hirshfeld_moments_muB": [0.0, 0.0, 0.0, 0.0], "moment_of_the_cell_muB": 0.0, "highest_filled_and_lowest_empty_level_on_the_mesh_from_the_vacuum_eV": [-4.09, -3.99], "binding_within_the_cluster_lifted_off_and_frozen_eV": 4.17, "binding_of_that_frozen_cluster_to_the_slab_eV": 3.76, "distance_to_its_periodic_image_ang": 9.6, "atoms_from_its_middle_ang": ["In -2.58 -1.50 -0.16", "In 2.58 -1.50 -0.15", "In 0.00 2.99 -0.15", "In 0.00 0.00 0.46"], "nearest_slab_atoms_ang": ["Se 0.00 -0.01 -2.32", "Se -1.86 -3.24 -2.36", "Se -3.73 -0.01 -2.36", "Se 3.73 0.00 -2.36", "Se -1.87 3.22 -2.36", "Se 1.86 -3.24 -2.36", "Se 1.87 3.22 -2.36"]}, "heaped": {"shape": "three-dimensional", "raised_atoms": 1, "distances_between_neighbours_ang": [3.04, 3.04, 3.07, 3.51, 3.56, 3.56], "each_atom's_nearest_in_the_slab_ang": ["Se 2.99, Se 3.01, Se 3.12", "Se 4.89", "Se 2.98, Se 2.98, Se 3.10", "Se 2.99, Se 3.02, Se 3.12"], "heights_over_the_clean_slab's_highest_atom_but_H_ang": [2.23, 4.48, 2.2, 2.23], "largest_move_of_a_slab_atom_but_H_ang": 0.09, "bader_charge_e": 1.24, "atoms'_Hirshfeld_moments_muB": [0.3, 0.3, 0.3, 0.3], "moment_of_the_cell_muB": 2.0, "work_function_eV": 4.2, "binding_within_the_cluster_lifted_off_and_frozen_eV": 4.7, "binding_of_that_frozen_cluster_to_the_slab_eV": 2.63, "distance_to_its_periodic_image_ang": 11.2, "atoms_from_its_middle_ang": ["In 1.75 -1.03 -0.56", "In 0.00 0.01 1.70", "In 0.00 2.06 -0.59", "In -1.75 -1.04 -0.55"], "nearest_slab_atoms_ang": ["Se -1.83 1.07 -2.71", "Se 1.83 1.07 -2.71", "Se 0.00 -2.11 -2.72", "Se 0.00 4.25 -2.78", "Se -3.67 -2.10 -2.78", "Se 3.67 -2.11 -2.78"]}}, "states_in_HSE06+D3(BJ)": {"flat": {"moment_of_the_cell_muB": 0.0, "highest_filled_and_lowest_empty_level_on_the_mesh_from_the_vacuum_eV": [-4.03, -3.77]}, "heaped": {"moment_of_the_cell_muB": 2.0, "work_function_eV": 4.09}, "clean slab": {"band_edges_from_the_vacuum_on_a_3x3_mesh_through_Gamma_eV": [-6.08, -4.12]}, "D3's_part_of_heaped_less_flat_which_can_jump_with_coordination_eV": 0.19}, "lone_adatom": {"binding_against_the_free_atom_eV": {"r²SCAN+rVV10": 1.82, "PBEsol": 1.89, "rev-vdW-DF2": 1.82, "HSE06+D3(BJ)": 1.83}, "in_r²SCAN+rVV10": {"each_atom's_nearest_in_the_slab_ang": ["Se 2.99, Se 2.99, Se 2.99"], "heights_over_the_clean_slab's_highest_atom_but_H_ang": [2.12], "largest_move_of_a_slab_atom_but_H_ang": 0.03, "bader_charge_e": 0.62, "atoms'_Hirshfeld_moments_muB": [0.0], "moment_of_the_cell_muB": 0.0, "work_function_eV": 4.11}}, "free_atom's_unpaired_electrons": {"r²SCAN+rVV10": 1.0, "PBEsol": 1.0, "rev-vdW-DF2": 1.0, "HSE06+D3(BJ)": 1.0, "r²SCAN+rVV10 in VASP": 1.0}, "clean_slab_in_r²SCAN+rVV10": {"band_edges_from_the_vacuum_on_a_3x3_mesh_through_Gamma_eV": [-5.95, -4.36]}, "other_runs": "Those of the lone adatom, the clean slab and the other references are in this pair's record of two atoms, and each smaller cluster's in its own.", "notes_on_the_results": {"doubts": ["The program questioned the state or energy of the lone adatom in HSE06+D3(BJ) (dispersion_reference_change) and the heaped cluster in HSE06+D3(BJ) (excitonic_instability)."]}, "run_times": ["relaxations with a learned potential, and not DFT, 5 runs (52 atoms): 1 to 12 s each on one shared H100.", "search for a cluster's structures on the learned potential PET-MAD-S v1.6.0 (52 atoms): 167 s on 8 vCPUs (Intel Xeon).", "search for a cluster's structures on the learned potential PET-OMat-S v1.0.0 (52 atoms): 190 s on 8 vCPUs (AMD EPYC).", "r²SCAN+rVV10 points of a first look at a cluster, in our DFT code, 7 runs (52 atoms): 13 to 15 s each on one H100.", "r²SCAN+rVV10 points of a first look at a cluster (first steps chosen on PET-MAD-S v1.6.0, corrected to them), in our DFT code, 4 runs (52 atoms): 18 to 27 s each on one H100.", "r²SCAN+rVV10 points of a first look at a cluster (first steps chosen on PET-OMat-S v1.0.0, corrected to them), in our DFT code, 7 runs (52 atoms): 17 to 26 s each on one H100.", "r²SCAN+rVV10 points that relax a cluster (first steps chosen on PET-MAD-S v1.6.0, corrected to them), in our DFT code, 2 runs (52 atoms): 18 to 21 s each on one H100.", "r²SCAN+rVV10 points that relax a cluster, in our DFT code, 3 runs (52 atoms): 12 to 24 s each on one H100.", "r²SCAN+rVV10 points that relax a cluster (first steps chosen on PET-OMat-S v1.0.0, corrected to them), in our DFT code, 3 runs (52 atoms): 19 to 26 s each on one H100.", "r²SCAN+rVV10 points that relax a cluster, with the search for lower states (first steps chosen on PET-MAD-S v1.6.0, corrected to them), in our DFT code (52 atoms): 43 s on one H100.", "r²SCAN+rVV10 points that relax a cluster, with the search for lower states (first steps chosen on PET-OMat-S v1.0.0, corrected to them), in our DFT code (52 atoms): 53 s on one H100.", "r²SCAN+rVV10 points that relax a cluster, with the search for lower states, in our DFT code (52 atoms): 113 s on one H100.", "PBEsol points that relax a cluster, with the search for lower states (first steps chosen on PET-MAD-S v1.6.0, corrected to them), in our DFT code (52 atoms): 31 s on one H100.", "rev-vdW-DF2 points that relax a cluster, with the search for lower states (first steps chosen on PET-MAD-S v1.6.0, corrected to them), in our DFT code (52 atoms): 35 s on one H100.", "HSE06+D3(BJ) single point of a cluster on its slab, with the search for lower states, in our DFT code, 2 runs (52 atoms): 48 to 78 s each on one H100.", "r²SCAN+rVV10 single points of a cluster lifted off its slab, with the search for lower states, in our DFT code, 2 runs (4 atoms): 10 to 21 s each on one H100.", "PBEsol points that relax a cluster, with the search for lower states (first steps chosen on PET-OMat-S v1.0.0, corrected to them), in our DFT code (52 atoms): 28 s on one H100.", "rev-vdW-DF2 points that relax a cluster, with the search for lower states (first steps chosen on PET-OMat-S v1.0.0, corrected to them), in our DFT code (52 atoms): 36 s on one H100."]}